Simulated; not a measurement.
{"reaction": "Al(CH3)2Cl + SiH2Cl2 → Al(SiHCl2)(CH3)2 + HCl", "what": "Silylation in the gas: the SiHCl2 of SiH2Cl2 takes the place of Cl on Al, and that leaves with its H.", "about": "One reaction of two uncharged molecules in the gas. The first is a precursor for atomic layer or chemical vapour deposition, a fragment of one or the product of its earlier exchanges, and the other a co-reactant, etchant, by-product or radical that it may meet. Such reactions run where doses overlap, and are only analogues of those on a surface. The reaction was listed by rule, so the same pair may react faster in another way, and its molecules may never have been made. Each is taken as a monomer, though some, such as BH3 and many of Al's, dimerise. Formulas show which atoms are joined, and no multiple bonds.", "method": {"program": "PySCF 2.15.1, in Gaussian basis sets with density fitting. Elements beyond Kr have scalar-relativistic core potentials, and lighter ones no relativity.", "search": "The learned potential OrbMol-v2 searched each molecule's shapes, conformers and spins. It sought the path from random guesses with the bonds half made, and by drawing the free molecules together, and followed each saddle down on both sides. Isomers of one complex are taken to interconvert freely.", "structures": "The lowest few forms of each molecule and the lowest path's saddles were relaxed in ωB97X-D3(BJ), in def2-TZVP with def2-SVP on C and H. So were that path's intermediates, and the reactants' complex and the deepest one where the potential binds them by over 34 kJ/mol, in one whole spin. That functional also gave the harmonic vibrations (by finite differences), the dipoles, the Mayer bond orders and the Hirshfeld charges, whose free atoms are spherical, spin-restricted Hartree–Fock ones.", "energies": "Single points on those structures in def2-TZVPD, with no counterpoise correction. ωB97M-V is the main method, and each molecule has the spin that is lowest in it. Open shells are unrestricted, and so is a singlet saddle, pair's complex or molecule with a partly filled d shell, where ωB97X-D3(BJ) finds that lower. Those states were tested for stability only in that functional, from which the others start. The d⁰ molecules of Cr, Ru and Os were tested too, unless a doubt says otherwise, but are taken as open shells only where all four functionals prefer that by 8 kJ/mol or more, since exact exchange favours it. Other singlet molecules are restricted and untested. r²SCAN has no exact exchange, and usually puts barriers too low. Spin–orbit coupling is left out, but for the levels of free O, OH and halogen atoms, which are from separate first-order PBE0 runs in our DFT code.", "CCSD(T)": "On restricted Hartree–Fock orbitals with a frozen core, in def2-TZVPP, plus MP2's change on going to def2-QZVPP. It isn't extrapolated to a complete basis. Transition metals' outer s and p shells, and the d shells of Ga to Br and In to I, are correlated in these valence bases with no counterpoise correction, which overbinds their saddles and complexes (by up to 26 kJ/mol, or 39%, in a few tests in MP2).", "thermal_terms": "Ideal gases at 1 bar, of rigid rotors with unscaled harmonic vibrations, each in one conformer. The entropy of modes under about 100 cm⁻¹ is damped by Grimme's formula. All the methods share these terms.", "rates": "Transition-state theory from the free reactants over each saddle, with Eckart's tunnelling. That is in series with their meeting, as hard spheres 5 Å across, and with the products' parting, by detailed balance with such a meeting (or for a single product, with its falling apart at kT/h). They're forward rates, in the limit of high pressure, with any complex in a steady state. An error of 10 kJ/mol changes one eightfold at 300 °C. The shared entropies' error can be tenfold too, and isn't in the spread."}, "known_errors": ["Against measurements on small molecules, ωB97M-V missed three of our five marks. Its reaction enthalpies are off by 7 kJ/mol on average (8%) in 27 cases with no transition metal, which passed, and by 20 (24%) in 14 with one, which missed. Its 16 rates of abstraction are off threefold on average, which passed. Its 12 other rates are off twentyfold, and their changes between like cases by 106%, which missed. The worst are its only two of transition metals: Ti(NMe2)4 with NH3 is ten million times too slow, for no known reason, and Fe(CO)4 with H2, which changes spin, 20,000 times too fast. Its 20 activation energies are off by 7 kJ/mol (42%), which missed. In that order CCSD(T), which lacks that Ti case, is off by 6%, 16%, elevenfold, eightfold and 21%. Four more cases have no calculated rate. Nearly all the rates are of silanes and germanes, and none is of Mo, W, Ru, Rh or Ir, nor of an exchange between centres, a silylation, an addition to an oxo or a transfer of O.", "In 47 random cases with a rate, most of them small, a separate search from other random starts gave one over ten times higher in 1 (2%), by 300,000 times, and over ten times lower in 2.", "DFT refines only the potential's lowest saddle for a stage, unless that fails. "], "molecules": {"Al(CH3)2Cl": {"spin": "singlet", "reacting_bonds": ["Al–Cl 2.11 Å, order 1.14"], "charges_e": ["Al +0.58"], "dipole_D": 2.18, "symmetry_number": 2}, "SiH2Cl2": {"spin": "singlet", "reacting_bonds": ["H–Si 1.47 Å, order 0.94"], "dipole_D": 1.23, "symmetry_number": 2}, "Al(SiHCl2)(CH3)2": {"spin": "singlet", "reacting_bonds": ["Al–Si 2.44 Å, order 0.80"], "charges_e": ["Al +0.51"], "dipole_D": 3.07, "symmetry_number": 1}, "HCl": {"spin": "singlet", "reacting_bonds": ["H–Cl 1.28 Å, order 0.99"], "dipole_D": 1.26, "symmetry_number": 1}}, "reaction_enthalpy_at_298_K_kJ_mol": {"ωB97M-V": 171.9, "PW6B95-D3(BJ)": 164.0, "PBE0-D3(BJ)": 155.5, "r²SCAN-D4": 168.8, "CCSD(T)": 168.2, "range": "16.4 kJ/mol, 10% of their mean size", "signs": "agree"}, "of_which_zero_point_kJ_mol": -6.9, "reaction_entropy_at_298_K_J_mol_K": 1.5, "ωB97M-V_reaction_free_energy_at_1_bar_kJ_mol": {"100 °C": 172.1, "200 °C": 173.1, "300 °C": 174.0, "400 °C": 174.9}, "paths": [{"whole_spin": "singlet", "tries": 128, "path": "The lowest found. A lower one may exist.", "stages": [{"saddle_between": "the reactants' complex and the products' complex, by descents on the potential, whose saddle is like this one", "imaginary_mode_cm-1": "369i", "enthalpy_over_the_free_reactants_at_298_K_kJ_mol": {"ωB97M-V": 168.3, "PW6B95-D3(BJ)": 153.7, "PBE0-D3(BJ)": 138.1, "r²SCAN-D4": 143.3, "CCSD(T)": 173.5, "range": "35.4 kJ/mol, 23% of their mean size", "signs": "agree"}, "of_which_zero_point_kJ_mol": -4.7, "entropy_at_298_K_J_mol_K": -161.6, "parting": ["Al–Cl 2.48 Å, order 0.46", "H–Si 2.11 Å, order 0.21"], "forming": ["Al–Si 2.53 Å, order 0.56", "H–Cl 1.42 Å, order 0.62"], "charge_on_the_first_reactants_atoms_e": 0.03, "structure_Å": "Al 0.00 0.00 0.00; C 1.75 0.39 0.73; H 1.75 0.36 1.83; H 2.09 1.39 0.42; H 2.50 -0.34 0.38; C -0.66 -0.08 -1.82; H -1.75 -0.25 -1.86; H -0.17 -0.89 -2.38; H -0.46 0.86 -2.35; Cl -1.49 1.64 1.11; Cl 0.28 -3.09 0.40; Si -1.03 -1.82 1.42; H -2.36 -2.46 1.31; H -1.45 0.24 1.33; Cl -0.53 -1.87 3.41"}], "lowest_complexes_found": [{"what": "the reactants' complex", "enthalpy_over_the_free_reactants_at_298_K_kJ_mol": {"ωB97M-V": -32.6, "PW6B95-D3(BJ)": -33.8, "PBE0-D3(BJ)": -33.4, "r²SCAN-D4": -30.6, "range": "3.2 kJ/mol, 10% of their mean size", "signs": "agree"}, "entropy_at_298_K_J_mol_K": -157.7, "parting": ["Al–Cl 2.15 Å, order 0.99", "H–Si 1.46 Å, order 0.95"], "forming": ["Al–Si 3.54 Å, order 0.00", "H–Cl 3.03 Å, order 0.00"], "other_bonds_between_the_two": ["Al–Cl 2.55 Å, order 0.32"], "charge_on_the_first_reactants_atoms_e": -0.17}]}], "rates": {"°C": [100, 200, 300, 400], "log10_rate_constant_cm3_per_molecule_and_s": {"ωB97M-V": [-38.5, -33.4, -30.1, -27.7], "PW6B95-D3(BJ)": [-36.5, -31.8, -28.7, -26.5], "PBE0-D3(BJ)": [-34.3, -30.1, -27.3, -25.3], "r²SCAN-D4": [-35.0, -30.7, -27.8, -25.7], "CCSD(T)": [-39.2, -34.0, -30.5, -28.1], "range": [4.9, 3.9, 3.2, 2.8]}, "ωB97M-V_log10_chance_per_collision": [-29.0, -24.0, -20.7, -18.3], "ωB97M-V_limited_at_300_°C_by": "a saddle", "ωB97M-V_tunnelling_factor_at_the_highest_saddle": [1.0, 1.0, 0.99, 0.99]}, "run_times": ["search over shapes, conformers and spins, with the learned potential OrbMol-v2, 4 runs (2 to 13 atoms): 10 to 28 s each on 4 vCPUs (AMD EPYC, Intel Xeon).", "ωB97X-D3(BJ) relaxations and vibrations, and single points in four functionals, in PySCF, 3 runs (2 to 10 atoms): 8 to 141 s each on 4 vCPUs (AMD EPYC).", "ωB97X-D3(BJ) relaxations and vibrations, and single points in four functionals, in PySCF (13 atoms): 466 s on 8 vCPUs (AMD EPYC).", "search for a reaction's path, with the learned potential OrbMol-v2, 2 runs (15 atoms): 326 to 331 s each on 16 vCPUs (AMD EPYC).", "ωB97X-D3(BJ) saddle search and vibrations, and single points in four functionals, in PySCF (15 atoms): 772 s on 8 vCPUs (AMD EPYC).", "ωB97X-D3(BJ) relaxation of a complex, its vibrations, and single points in four functionals, in PySCF (15 atoms): 1,080 s on 8 vCPUs (Intel Xeon).", "CCSD(T) in a triple-zeta basis, and MP2 in that and a quadruple-zeta one, in PySCF, 2 runs (13 to 15 atoms): 698 to 2,365 s each on 16 vCPUs (AMD EPYC, Intel Xeon).", "CCSD(T) in a triple-zeta basis, and MP2 in that and a quadruple-zeta one, in PySCF (10 atoms): 167 s on 8 vCPUs (AMD EPYC).", "CCSD(T) in a triple-zeta basis, and MP2 in that and a quadruple-zeta one, in PySCF, 2 runs (2 to 5 atoms): 4 to 63 s each on 4 vCPUs (AMD EPYC)."]}